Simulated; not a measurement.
{"formula": "La2CuGa7", "space_group": "P4mm", "property": "plasma frequency and Fermi velocity", "method": {"name": "r²SCAN", "program": "The DFT code and BoltzTraP2 26.3.1", "known_error": "In our tests on 28 metals, its plasma frequencies missed the measured ones by 13% in the median and were mostly too high, most of all in the magnets Fe and FeSn, at 1.7 and 2.6 times the measured."}, "notes": ["BoltzTraP2 interpolated the bands from 12028 irreducible k-points. The sums over the Fermi surface are at 300 K, without spin–orbit coupling. The plasma frequency is Drude's, unscreened. All electrons are taken to have one mean free path λ, which isn't calculated. Correlations that make electrons heavier are left out."], "structure": {"cell": {"a": 4.359, "c": 10.37}, "sites": [["La", "1a", 0, 0, 0], ["La", "1b", 0.5, 0.5, 0.4919], ["Cu", "1a", 0, 0, 0.3653], ["Ga", "1a", 0, 0, 0.5972], ["Ga", "1b", 0.5, 0.5, 0.113], ["Ga", "1b", 0.5, 0.5, 0.8746], ["Ga", "2c", 0.5, 0, 0.2525], ["Ga", "2c", 0.5, 0, 0.7409]], "relaxed_in": "r²SCAN", "starting_structure": "a guess, made by putting other elements into another crystal's structure, and relaxing or resizing it with learned potentials"}, "values": {"plasma_frequency_eV": 3.38, "rms_fermi_velocity_1e5_m_per_s": 6.17, "resistivity_times_mean_free_path_1e-16_ohm_m2": 29.0, "lowest_plasma_frequency_eV": 2.32, "highest_plasma_frequency_eV": 3.8, "resistivity_times_mean_free_path_along_best_axis_1e-16_ohm_m2": 24.1, "resistivity_times_mean_free_path_along_worst_axis_1e-16_ohm_m2": 48.4}, "ground_state": {"method": "r²SCAN", "program": "dft", "energy_above_hull_meV_per_atom": 0, "magnetic_order": "none"}, "notes_on_the_results": {"notes": ["The plasma frequency is 3.80 eV in the ab plane and 2.32 along c, with a root mean square of 3.38. On their own k-mesh, these sums have 0.23 states per eV and atom at the Fermi level.", "The resistivity times λ is 24.1 × 10⁻¹⁶ Ω m² in the ab plane and 48.4 along c, with a harmonic mean of 29.0."]}, "run_times": {"this_property": ["r²SCAN single point with band energies (10 atoms, 256 k-points, bands at 50 k-points): 32 s on 4 vCPUs (AMD EPYC).", "r²SCAN single point with band energies, 19 runs (10 atoms, 256 k-points): from 15 s (bands at 115 k-points) to 3.1 min (bands at 1,672 k-points) on 16 vCPUs, summing to 20 min.", "BoltzTraP2, band interpolation and Boltzmann transport, 5 runs (10 atoms): from 3 s (5 bands, 50 irreducible k-points) to 20 s (6 bands, 1,672 irreducible k-points) on 4 vCPUs (Intel Xeon), summing to 43 s.", "BoltzTraP2, band interpolation and Boltzmann transport, 2 runs (10 atoms, 6 bands): 2.3 min (4,464 irreducible k-points) and 11 min (12,028 irreducible k-points) on 32 vCPUs.", "Together these used 13 vCPU-hours."]}}